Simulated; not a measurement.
{"formula": "Sc7Ga3N2", "space_group": "Cmmm", "property": "plasma frequency and Fermi velocity", "method": {"name": "r²SCAN", "program": "The DFT code and BoltzTraP2 26.3.1", "known_error": "In our tests on 28 metals, its plasma frequencies missed the measured ones by 13% in the median and were mostly too high, most of all in the magnets Fe and FeSn, at 1.7 and 2.6 times the measured."}, "notes": ["BoltzTraP2 interpolated the bands from 192 irreducible k-points. The sums over the Fermi surface are at 300 K, without spin–orbit coupling. The plasma frequency is Drude's, unscreened. All electrons are taken to have one mean free path λ, which isn't calculated. Correlations that make electrons heavier are left out."], "values": {"plasma_frequency_eV": 2.07, "rms_fermi_velocity_1e5_m_per_s": 2.6, "resistivity_times_mean_free_path_1e-16_ohm_m2": 31.0, "lowest_plasma_frequency_eV": 1.77, "highest_plasma_frequency_eV": 2.3, "resistivity_times_mean_free_path_along_best_axis_1e-16_ohm_m2": 25.1, "resistivity_times_mean_free_path_along_worst_axis_1e-16_ohm_m2": 40.6}, "structure": {"cell": {"a": 4.383, "b": 21.989, "c": 4.283}, "sites": [["Sc", "2a", 0, 0, 0], ["Sc", "4i", 0, 0.2011, 0], ["Sc", "4i", 0, 0.3966, 0], ["Sc", "4j", 0, 0.0973, 0.5], ["Ga", "2c", 0.5, 0, 0.5], ["Ga", "4j", 0, 0.3065, 0.5], ["N", "4i", 0, 0.0996, 0]], "relaxed_in": "r²SCAN", "starting_structure": "a guess, made by putting other elements into a known structure and scaling its cell"}, "ground_state": {"method": "r²SCAN", "program": "dft", "energy_above_hull_meV_per_atom": 53, "magnetic_order": "none"}, "notes_on_the_results": {"notes": ["The plasma frequency is 2.30 eV along c, 2.10 along a and 1.77 along b, with a root mean square of 2.07.", "The resistivity times λ is 25.1 × 10⁻¹⁶ Ω m² along c, 30.9 along a and 40.6 along b, with a harmonic mean of 31.0."]}, "run_times": {"this_property": ["r²SCAN single point with band energies, 3 runs (12 atoms, 243 k-points): from 9 s (bands at 85 k-points) to 19 s (bands at 320 k-points) on 16 vCPUs (AMD EPYC), summing to 40 s.", "BoltzTraP2, band interpolation and Boltzmann transport, 2 runs (12 atoms, 7 bands): 3 s (85 irreducible k-points) and 3 s (192 irreducible k-points) on 4 vCPUs (Intel Xeon).", "Together these used 11 vCPU-minutes."]}}